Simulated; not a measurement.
{"series": "Competing phases: perovskite CaTiO₃ with 4 M for Ca and 4 Sc for Ti in 8 formula units, with its cations in a quasi-random order, stress-free", "what_changes": "M", "about": "These values are gathered from the members' own records, and the series may have further members that aren't given here. A pair of members is compared in the methods that have both. The methods disagree on it if two put it in opposite orders, each by more than any stated margin, and it's otherwise too close to tell if one is within that margin. Signs are counted likewise. A percentage is null where the mean size is within the margin. Agreement between methods doesn't show that they're right.", "quantities": [{"quantity": "its energy over the compounds into which it could split, in meV per formula unit", "methods_and_checks": ["DFT in VASP at 0 K, in small ordered cells, from structures that the learned potential PET-MAD proposed. Each functional has its own relaxations, but for HSE06, which is on the r²SCAN+rVV10 structures. For such cells it has no check against measurements. A doped cell is one arrangement in one shape of cell, either of which can decide the sign of a change."], "members": [{"member": "Bi", "note": "As the cell repeats, its added Bi and Sc atoms form an endless network of sites under 4 Å apart. The perovskite BiScO₃ cell ends in another form in the LDA than in r²SCAN+rVV10 and PBEsol, so their values are for different structures, in which some distances differ by about 0.6 Å or more, even at one volume.", "r²SCAN+rVV10": 108.2, "PBEsol": 98.8, "LDA": 118.1, "HSE06": 103.8}, {"member": "La", "note": "As the cell repeats, its added La and Sc atoms form an endless network of sites under 4 Å apart. ", "r²SCAN+rVV10": 76.2, "PBEsol": 62.4, "LDA": 75.0, "HSE06": 67.1}], "agreement": {"margin": 1.5, "all methods": {"on_each_member's_sign": {"agree": 2, "disagree": 0}, "on_each_pair's_order": {"agree": 1, "disagree": 0}}, "PBEsol against r²SCAN+rVV10": {"on_each_member's_sign": {"agree": 2, "disagree": 0}, "on_each_pair's_order": {"agree": 1, "disagree": 0}, "mean_difference": -11.6, "mean_absolute_difference_as_percent_of_the_mean_size": 12.6, "mean_absolute_difference_in_changes_between_members_as_percent_of_their_mean_size": 13.7}, "LDA against r²SCAN+rVV10": {"on_each_member's_sign": {"agree": 2, "disagree": 0}, "on_each_pair's_order": {"agree": 1, "disagree": 0}, "mean_difference": 4.35, "mean_absolute_difference_as_percent_of_the_mean_size": 6.0, "mean_absolute_difference_in_changes_between_members_as_percent_of_their_mean_size": 34.7}, "HSE06 against r²SCAN+rVV10": {"on_each_member's_sign": {"agree": 2, "disagree": 0}, "on_each_pair's_order": {"agree": 1, "disagree": 0}, "mean_difference": -6.75, "mean_absolute_difference_as_percent_of_the_mean_size": 7.3, "mean_absolute_difference_in_changes_between_members_as_percent_of_their_mean_size": 14.7}}}]}